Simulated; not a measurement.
{"property": "cleavage", "host": "Bi2O2Se", "host_structure": "anti-ThCr2Si2-type", "plane": "(1 0 0)", "series": ["The cleavage of anti-ThCr2Si2-type Bi2O2Se", "The cleavage of anti-ThCr2Si2-type crystals on (1 0 0)"], "definition": "The work of separation is the energy to part the crystal at a cut, per unit area, and so is the sum of the two new faces' energies. The rigid one moves the two sides apart with no atom relaxed, and the traction is its slope with the opening. The rigid values are those of the cut that is given, which of those that were tried is the weakest rigidly, without spin. The relaxed ones are those of the slab's own cut, which relaxes lower, and to which any reconstruction, or start that names no cut, belongs. The lowest work also counts any wider cell that was searched. Griffith's toughness is the stress intensity at which a sharp mode-I crack on this plane releases the lowest work, by anisotropic elasticity in plane strain. It is given as a range over the directions of the crack's front. It leaves out lattice trapping and plastic flow, so a ductile metal's real toughness is far higher. The z axis is the plane's normal, so a slab's upper face is (1 0 0).", "method": "r²SCAN in VASP 6.6.1 (a patched build), on 40 atoms that are 15.6 Å thick, in a cell of 3.89 × 12.29 Å, with about 12.5 Å of vacuum once they're apart. The learned potential PET-MAD ranked 10 cuts of the plane's own cell, and searched the lowest for other forms, in 108 relaxations from shakes and bursts of heat. It searched 3 doubled cells likewise, for reconstructions and stepped cuts, in 2502 more. r²SCAN then relaxed the starts that are listed, and every value and structure here is DFT's. No atom was added or removed, and a reconstruction of a longer period would be missed. Forms in which N or O pairs as in a molecule were left out, where there was any other. Proposed forms in which a layer peels off were left out, since in a metastable crystal they begin another phase. So were clean faces on which the search's heat or hard shakes had put an atom on another element's site, or sunk one metal below another, which takes diffusion. The slab's middle, with 10 of its atoms, was held as in the crystal. The rest was relaxed on 4 k-points, and the energy is on 10 k-points, with Gaussian smearing of 0.07 eV and, where its faces differ, a dipole correction. A relaxation had that only if the slab has a gap and its two vacuum levels differ by over 1 eV. The closed cell has the same points in the plane, and its cut was opened by lengthening its third vector. All values are from plane waves to 600 eV and the PAW datasets Bi_d_GW, O_GW_new and Se_GW. Stresses were corrected for the basis's Pulay stress. Moments, parallel on each face, were tried on the atoms that lose bonds, in the rigid cut and in any low slab with a gap under 0.6 eV. A magnetic state is given if it's over 4 meV lower, so where moments are just setting in, a traction can be too high by a few per cent of the peak. PBEsol and r²SCAN+rVV10 repeated the key energies, and the traction at r²SCAN's peak, as single points on its structures, strained to their own lattices, but for r²SCAN+rVV10, which is on r²SCAN's. HSE06 repeated the relaxed work on the unstrained structures and 4 k-points, with r²SCAN's change to the finer mesh added. The other functionals had the starting moments of r²SCAN's magnetic states, and tried no others. Bader's charges are from critic2. Neighbours are listed out to 2.83 Å, or to 1.22 times the nearest one's distance if that is more, and gaps are those on the k-mesh. There is no spin–orbit coupling, zero-point motion or temperature.", "known_errors": "On the cases calculated so far, the main method missed its check against published measurements, most of them taken from abstracts or at second hand: Griffith's toughness was off by 31% (0.18 MPa√m) at the median of 37 measured planes of brittle crystals, and too low in 25, and the order was right in 92% of the pairs whose measurements differ by over 30%. The plane of lowest toughness was one that is seen to cleave most readily in 36 of 47 crystals. In a sample of planes, a finer k-mesh or a thicker slab moved the work by under 1%, but by 3% where a face reconstructs deeply. Single points in a second code, our DFT code, on the same structures gave most works within 2%, and all within about 4%. With dispersion a slab still attracts its images: twice the vacuum raised such functionals' works by up to 0.013 J/m², which is 3% of a layered crystal's. A harder search of the wider cells was then added wherever a wider form competes, except in metallic elements, but such a plane may have a still lower one. The traction is that of the cut of the lowest rigid work, and on the learned potential another cut's peak is over 10% lower in 4% of planes.", "doubts": ["The cut's two faces differ, and charge or a field can pass between them through so thin a slab. The work may then depend on its thickness.", "Some of these results are doubtful; see the notes after them."], "rigid_work_of_separation_J_per_m2": {"r2SCAN": 2.21, "PBEsol": 2.1, "r2SCAN+rVV10": 2.61}, "relaxed_work_of_separation_J_per_m2": {"r2SCAN": 1.175, "PBEsol": 1.335, "r2SCAN+rVV10": 1.582, "HSE06": 0.989}, "relaxed_work_of_separation_in_a_wider_cell_J_per_m2": {"r2SCAN": 1.166, "PBEsol": 1.297, "r2SCAN+rVV10": 1.59, "HSE06": 0.979}, "agreement_on_the_lowest_work": "The methods span 0.603 J/m², or 48% of their mean size.", "peak_traction_GPa": {"r2SCAN": 12.8, "PBEsol": 12.6, "r2SCAN+rVV10": 13.9}, "agreement_on_the_traction": "The methods span 1.3 GPa, or 10% of their mean size.", "opening_at_the_peak_r2SCAN_ang": 0.53, "Griffith_toughness_r2SCAN_MPa_sqrt_m": [0.288, 0.416], "stiffness_along_the_normal_r2SCAN_GPa": 168, "cut": {"bonds_broken_in_the_cell": "4 Bi–O of 2.32 Å, 4 O–O of 2.75 Å, 8 Bi–Se of 3.30 Å, 2 Se–Se of 3.89 Å", "outermost_atoms": "1 Bi + 1 O on the upper face and 1 Bi + 1 O + 1 Se on the lower", "shape": "it shares one atomic plane's atoms between the sides", "bonds_broken_per_nm2": 37.6, "rigid_work_per_broken_bond_r2SCAN_eV": 0.37}, "perfect_crystal_r2SCAN": {"space_group": "I4/mmm (139)", "conventional_cell_to_which_the_indices_refer": {"a_ang": 3.895, "c_ang": 12.293}, "gap_eV": 0.83, "atoms": [{"element": "Bi", "neighbours_ang": "4 O at 2.319", "bader_charge_e": 1.76}, {"element": "O", "neighbours_ang": "4 Bi at 2.319, 4 O at 2.754", "bader_charge_e": -1.24}, {"element": "Se", "neighbours_ang": "8 Bi at 3.297, 8 O at 3.638, 4 Se at 3.895", "bader_charge_e": -1.05}]}, "rigid_opening_r2SCAN": {"columns": ["opening_ang", "energy_J_per_m2", "traction_GPa", "gap_eV"], "rows": ["0 | 0.0 | -0.2 | 0.82", "0.15 | 0.058 | 7.22 | 0.67", "0.3 | 0.198 | 11.1 | 0.45", "0.45 | 0.378 | 12.6 | 0.22", "0.53 | 0.48 | 12.8 | 0.13", "0.6 | 0.569 | 12.7 | 0.08", "0.8 | 0.814 | 11.6 | 0.03", "1.05 | 1.082 | 9.9 | 0.14", "1.4 | 1.386 | 7.57 | 0.25", "1.9 | 1.693 | 4.89 | 0.2", "2.6 | 1.941 | 2.43 | 0.06", "3.6 | 2.089 | 0.85 | 0.02", "apart | 2.21 | – | 0.14"]}, "starts_on_the_coarser_mesh_r2SCAN": [{"start": "the rigid cut", "work_J_per_m2": 1.19}, {"start": "the rigid cut", "cut": {"bonds_broken_in_the_cell": "4 Bi–O of 2.32 Å, 4 O–O of 2.75 Å, 8 Bi–Se of 3.30 Å, 2 Se–Se of 3.89 Å", "outermost_atoms": "1 Bi + 1 O on the upper face and 1 Bi + 1 O + 1 Se on the lower", "shape": "it shares one atomic plane's atoms between the sides"}, "work_J_per_m2": 1.38}, {"start": "the potential's lowest", "work_J_per_m2": 1.18, "ended": "as the one given"}, {"start": "the potential's lowest", "cut": {"bonds_broken_in_the_cell": "4 Bi–O of 2.32 Å, 4 O–O of 2.75 Å, 8 Bi–Se of 3.30 Å, 2 Se–Se of 3.89 Å", "outermost_atoms": "1 Bi + 1 O on the upper face and 1 Bi + 1 O + 1 Se on the lower", "shape": "it shares one atomic plane's atoms between the sides"}, "work_J_per_m2": 1.35}, {"start": "a shake of the best", "work_J_per_m2": 1.17}, {"start": "the potential's lowest", "cells": 2, "cut": "another, which is stepped", "work_J_per_m2": 1.17, "ended": "as the one given"}, {"start": "the potential's lowest", "cells": 2, "work_J_per_m2": 1.2}, {"start": "a shake of the best", "cells": 2, "cut": "another, which is stepped", "work_J_per_m2": 1.21, "ended": "before it had converged"}], "relaxed_slab_r2SCAN": {"its_own_cut": {"bonds_broken_in_the_cell": "4 Bi–O of 2.32 Å, 4 O–O of 2.75 Å, 8 Bi–Se of 3.30 Å, 2 Se–Se of 3.89 Å", "outermost_atoms": "2 Bi + 2 O + 1 Se on both faces", "gap_between_its_atomic_planes_ang": 1.95}, "slab_gap_eV": 1.14, "ionisation_energy_of_the_highest_filled_level_which_may_be_a_surface_state_eV": 4.59, "outermost_atoms_of_either_face": [{"element": "O", "depth_ang": 0.0, "moved_outwards_ang": 0.04, "moved_sideways_ang": 0.1, "neighbours_ang": "1 Bi at 2.166, 1 Bi at 2.210, 1 Bi at 2.390, 1 O at 2.749, 1 O at 2.777", "bader_charge_e": -1.2}, {"element": "Bi", "depth_ang": 0.1, "moved_outwards_ang": -0.06, "moved_sideways_ang": 0.22, "neighbours_ang": "1 O at 2.096, 1 O at 2.166, 1 O at 2.390", "bader_charge_e": 1.65}, {"element": "Se", "depth_ang": 0.32, "moved_outwards_ang": -0.28, "moved_sideways_ang": 0.02, "neighbours_ang": "2 Bi at 2.940, 2 Bi at 3.037, 4 O at 3.568, 2 O at 3.580", "bader_charge_e": -0.83}, {"element": "Se", "depth_ang": 1.42, "moved_outwards_ang": 0.56, "moved_sideways_ang": 0.18, "neighbours_ang": "2 Bi at 2.902, 2 Bi at 3.287, 2 O at 3.479, 2 O at 3.507", "bader_charge_e": -0.97}, {"element": "Bi", "depth_ang": 1.81, "moved_outwards_ang": 0.18, "moved_sideways_ang": 0.12, "neighbours_ang": "1 O at 2.210, 1 O at 2.381, 1 O at 2.507, 1 O at 2.613", "bader_charge_e": 1.65}], "structure": {"cell_ang": [[3.895, 0.0, 0.0], [0.0, 12.293, 0.0], [0.0, 0.0, 26.1]], "atoms_ang": ["Bi 2.074 1.993 6.309", "Bi 2.074 -1.993 6.309", "O -0.005 3.169 6.209", "O -0.005 -3.169 6.209", "Se 1.927 6.146 6.528", "Bi 3.949 7.855 8.017", "Bi 3.949 4.437 8.017", "O 1.923 9.324 8.158", "O 1.923 2.968 8.158", "Se 3.715 12.293 7.634", "Bi 5.853 14.150 10.246", "Bi 5.853 10.435 10.246", "O 3.893 15.313 10.212", "O 3.893 9.272 10.212", "Se 5.824 18.439 10.323", "Bi 7.790 20.253 12.092", "Bi 7.790 16.626 12.092", "O 5.842 21.512 12.092", "O 5.842 15.366 12.092", "Se 7.790 24.586 12.092", "Bi 9.737 26.399 14.040", "Bi 9.737 22.772 14.040", "O 7.790 27.659 14.040", "O 7.790 21.512 14.040", "Se 9.737 30.732 14.040", "Bi 11.673 32.590 15.886", "Bi 11.673 28.874 15.886", "O 9.739 33.753 15.920", "O 9.739 27.711 15.920", "Se 11.702 36.879 15.809", "Bi 13.578 38.588 18.115", "Bi 13.578 35.170 18.115", "O 11.709 40.057 17.974", "O 11.709 33.700 17.974", "Se 13.812 43.025 18.499", "Bi 15.453 45.018 19.823", "Bi 15.453 41.032 19.823", "O 13.637 46.194 19.923", "O 13.637 39.856 19.923", "Se 15.599 49.172 19.604"]}}, "slab_in_the_wider_cell_r2SCAN": {"cell": "7.79 × 12.90 Å at 72°", "sort": "a stepped cut, which shares the atoms otherwise between the sides", "slab_gap_eV": 1.3, "ionisation_energy_of_the_highest_filled_level_which_may_be_a_surface_state_eV": 5.27, "outermost_atoms_of_either_face": [{"element": "O", "depth_ang": 0.0, "neighbours_ang": "1 Bi at 2.145, 1 Bi at 2.275, 1 Bi at 2.401, 1 O at 2.723, 1 O at 2.737", "bader_charge_e": -1.2}, {"element": "O", "depth_ang": 0.06, "neighbours_ang": "1 Bi at 2.171, 1 Bi at 2.243, 1 Bi at 2.412, 2 O at 2.667", "bader_charge_e": -1.21}, {"element": "Se", "depth_ang": 0.06, "neighbours_ang": "1 Bi at 2.793, 1 Bi at 2.877, 1 Bi at 3.360", "bader_charge_e": -0.91}, {"element": "Bi", "depth_ang": 0.24, "neighbours_ang": "1 O at 2.205, 1 O at 2.243, 1 O at 2.401", "bader_charge_e": 1.61}, {"element": "Bi", "depth_ang": 0.27, "neighbours_ang": "1 O at 2.137, 1 O at 2.275, 1 O at 2.412", "bader_charge_e": 1.61}], "structure": {"cell_ang": [[7.789, 0.0, 0.0], [3.895, 12.293, 0.0], [0.0, 0.0, 28.1]], "atoms_ang": ["Bi -1.987 -10.889 6.523", "Bi -3.985 -20.505 7.912", "O -3.824 -9.614 6.340", "O -1.913 -9.447 8.189", "Se -1.647 -6.371 6.341", "Bi 1.908 -10.857 6.553", "Bi 0.068 -20.567 8.049", "O 0.027 -9.605 6.285", "O 2.016 -9.452 8.159", "Se 0.061 -12.285 8.175", "Bi -4.337 -16.950 8.188", "Bi -5.958 -26.545 9.887", "O -5.962 -15.555 8.214", "O -3.937 -15.401 10.154", "Se -3.823 -12.374 8.131", "Bi -0.195 -16.751 8.357", "Bi -1.966 -26.537 9.999", "O -1.863 -15.482 8.154", "O 0.002 -15.477 10.136", "Se -1.850 -18.451 10.064", "Bi -5.801 -22.901 10.328", "Bi -7.789 -32.545 12.092", "O -7.747 -21.543 10.137", "O -5.842 -21.511 12.092", "Se -5.735 -18.421 10.121", "Bi -1.981 -22.841 10.256", "Bi -3.894 -32.545 12.092", "O -3.892 -21.592 10.222", "O -1.947 -21.511 12.092", "Se -3.894 -24.585 12.092", "Bi -7.789 -28.918 12.092", "Bi -9.736 -38.691 14.039", "O -9.736 -27.658 12.092", "O -7.789 -27.658 14.039", "Se -7.789 -24.585 12.092", "Bi -3.894 -28.918 12.092", "Bi -5.842 -38.691 14.039", "O -5.842 -27.658 12.092", "O -3.894 -27.658 14.039", "Se -5.842 -30.731 14.039", "Bi -9.736 -35.064 14.039", "Bi -11.683 -44.838 15.986", "O -11.683 -33.804 14.039", "O -9.736 -33.804 15.986", "Se -9.736 -30.731 14.039", "Bi -5.842 -35.064 14.039", "Bi -7.789 -44.838 15.986", "O -7.789 -33.804 14.039", "O -5.842 -33.804 15.986", "Se -7.789 -36.878 15.986", "Bi -11.683 -41.211 15.986", "Bi -13.672 -50.854 17.751", "O -13.631 -39.951 15.986", "O -11.685 -39.871 17.856", "Se -11.683 -36.878 15.986", "Bi -7.789 -41.211 15.986", "Bi -9.702 -50.914 17.822", "O -9.736 -39.951 15.986", "O -7.831 -39.920 17.941", "Se -9.843 -43.042 17.957", "Bi -13.514 -47.211 18.191", "Bi -15.136 -56.805 19.890", "O -15.580 -45.985 17.942", "O -13.715 -45.980 19.924", "Se -13.728 -43.011 18.014", "Bi -9.717 -47.218 18.079", "Bi -11.488 -57.004 19.721", "O -11.641 -46.062 17.924", "O -9.615 -45.907 19.864", "Se -11.754 -49.088 19.948", "Bi -15.487 -53.251 20.166", "Bi -17.485 -62.867 21.555", "O -17.594 -52.011 19.919", "O -15.605 -51.857 21.793", "Se -15.639 -49.177 19.903", "Bi -11.751 -53.188 20.029", "Bi -13.592 -62.899 21.525", "O -13.665 -52.015 19.889", "O -11.754 -51.848 21.738", "Se -13.931 -55.092 21.737"]}}, "notes_on_the_results": {"doubts": ["The narrow slab's relaxation reaches its held middle, whose bonds changed by up to 11.3% and whose forces reach 0.8 eV/Å. So a thicker slab may give a lower work.", "The wider slab's relaxation reaches its held middle, whose bonds changed by up to 7.0% and whose forces reach 0.6 eV/Å. So a thicker slab may give a lower work.", "A relaxation ended before it had converged."]}, "run_times": ["r²SCAN relaxation of the crystal, in VASP (5 atoms): 398 s on 16 vCPUs (AMD EPYC).", "a search of cuts and their faces on the learned potential PET-MAD (40 atoms): 581 s on 16 vCPUs (AMD EPYC).", "r²SCAN relaxation of a slab, in VASP, 15 runs (40 to 80 atoms): 1,476 to 15,461 s each on 32 vCPUs (AMD EPYC, Intel Xeon).", "r²SCAN trial of moments, in VASP, 2 runs (40 atoms): 1,108 to 1,305 s each on 32 vCPUs (AMD EPYC).", "r²SCAN relaxation of a slab, from a shake, in VASP, 2 runs (40 to 80 atoms): 6,231 to 8,370 s each on 32 vCPUs (AMD EPYC).", "r²SCAN single point of a slab, in VASP, 9 runs (40 to 80 atoms): 396 to 6,358 s each on 32 vCPUs (AMD EPYC, Intel Xeon).", "r²SCAN single point of the closed cell, in VASP, 2 runs (40 atoms): 123 to 283 s each on 32 vCPUs (AMD EPYC, Intel Xeon).", "r²SCAN single point of a partly opened cut, in VASP, 11 runs (40 atoms): 388 to 701 s each on 32 vCPUs (AMD EPYC, Intel Xeon).", "PBEsol relaxation of the crystal, in VASP (5 atoms): 59 s on 16 vCPUs (Intel Xeon).", "PBEsol single point of the closed cell, in VASP (40 atoms): 248 s on 32 vCPUs (AMD EPYC).", "PBEsol single point of a slab, in VASP, 4 runs (40 to 80 atoms): 688 to 3,628 s each on 32 vCPUs (AMD EPYC, Intel Xeon).", "PBEsol single point of a partly opened cut, in VASP (40 atoms): 440 s on 32 vCPUs (AMD EPYC).", "r²SCAN+rVV10 single point of the closed cell, in VASP (40 atoms): 372 s on 32 vCPUs (AMD EPYC).", "r²SCAN+rVV10 single point of a slab, in VASP, 4 runs (40 to 80 atoms): 560 to 6,023 s each on 32 vCPUs (AMD EPYC).", "r²SCAN+rVV10 single point of a partly opened cut, in VASP (40 atoms): 435 s on 32 vCPUs (AMD EPYC).", "HSE06 single point of the closed cell, in VASP (40 atoms): 4,196 s on 32 vCPUs (Intel Xeon).", "HSE06 single point of a slab, in VASP, 3 runs (40 to 80 atoms): 5,002 to 29,074 s each on 32 vCPUs (Intel Xeon).", "a search of faces in a wider cell on the learned potential PET-MAD, 6 runs (80 atoms): 1,842 to 5,966 s each on 16 vCPUs (AMD EPYC).", "r²SCAN phonons and stiffness of the unstrained crystal, in VASP (20 atoms): 1,298 s on 32 vCPUs (AMD EPYC)."]}